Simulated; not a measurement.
{"material": "P6₃/mmc InSe(0001) on P4₁2₁2 SiO₂(001)", "family": "junctions of semiconductors and insulators", "design": {"substrate": "SiO2 P4_12_12", "film": "InSe", "fit": 1}, "method": "One abrupt interface between two stoichiometric slabs in vacuum, at 0 K, with the film strained to the substrate. Indices are on the axes of each space group's standard setting. Each crystal was relaxed beforehand in r²SCAN+rVV10 in VASP. The learned potential PET-MAD ranked its faces and endings, and with D3 chose the arrangement, and but for magnetic metals and some other magnets set the film's thinning and inner displacements and each slab's far face, which DFT holds as they are. r²SCAN+rVV10 in our DFT code (PAW, 480 eV, dipole correction) relaxed up to 6 Å on each side of the interface, and the same atoms of each slab alone, for up to three pairs of endings. The values are those of the pair with the highest work of separation less the cost of its two cuts, which is the potential's less what the bare slabs gain in DFT. Band edges are those of the unstrained bulk crystals in HSE06, plus any spin–orbit shift from r²SCAN in VASP, lined up by the atoms' potentials in each slab's middle, and followed to the interface along any field there.", "check_against_measurements": {"summary": "The valence offsets were compared with published measurements on 103 pairs, whatever face was measured, and the conduction offsets on 40, many of them derived from measured gaps. They were 0.91 and 0.93 eV off (root mean square). Half of the valence offsets were within 0.38 eV, but 19 missed by over 1 eV, and the worst by 3.9 eV. Sorted afterwards, those with a face that is said to be made neutral by a partly filled plane, or with a warning of a field, did no better than predicting no change, and those with a gap of over 6 eV were about 1.2 eV off. The work and the dipole are unchecked. About a fifth of the library was added after this comparison: most of its magnets, ordered alloys and semimetals, every crystal of over 24 atoms, and those with Pr, Nd or a noble gas.", "properties": {"valence offset": {"bar": "missed, with a mean error in a change of 0.92 eV, against a bar of 0.35 and 1.76 for predicting no change", "least_change_taken_as_resolved": "0.95 eV"}, "conduction offset": {"bar": "missed, with a mean error in a change of 0.70 eV, against a bar of 0.35 and 1.42 for predicting no change", "least_change_taken_as_resolved": "0.95 eV"}}}, "warnings": ["Nothing tests how far the two crystals would react in time, or whether this interface could be grown. Other faces, endings or oxygen contents can give very different values."], "caution": "Some of these results are doubtful; see the notes after them.", "substrate": {"formula": "SiO2", "space_group": "P4_12_12", "lattice_lengths_A": [4.954, 4.954, 6.855], "face": "(001)", "cells_in_the_ending": 1, "outer_planes_before_relaxing": "O, Si at 0.4 Å, O at 0.9 Å, O at 1.7 Å", "on_the_relaxed_bare_face": "each element's outermost atom lies at a depth of 0.0 Å for O and 1.4 Å for Si", "hse06_gap_eV": 7.56, "r2scan_rvv10_gap_without_spin_orbit_coupling_eV": 6.27, "spin_orbit_coupling_included": false, "bare_ionisation_energy_eV": 11.28, "bare_electron_affinity_eV": 3.72}, "film": {"formula": "InSe", "space_group": "P6_3/mmc", "lattice_lengths_A": [4.026, 4.026, 16.911], "face": "(0001)", "cells_in_the_ending": 1, "outer_planes_before_relaxing": "Se, In at 1.3 Å", "on_the_relaxed_bare_face": "each element's outermost atom lies at a depth of 0.0 Å for Se and 1.2 Å for In", "note": "The lattice lengths are the unstrained crystal's, and the bare levels the strained film's.", "hse06_gap_eV": 1.12, "r2scan_rvv10_gap_without_spin_orbit_coupling_eV": 0.81, "spin_orbit_coupling_included": true, "bare_ionisation_energy_eV": 5.73, "bare_electron_affinity_eV": 4.6}, "fit": "5 cells of InSe(0001) on 3 of SiO₂(001), with [1-100] along [110], in 73.6 Å² and 159 atoms; the film is strained by +4.4% and +0.5% in the plane and −1.5% along its normal", "values": {"valence_offset_eV": 3.14, "conduction_offset_eV": -3.29, "work_of_separation_J_per_m2": 0.68, "shortest_distance_across_A": 2.16, "interface_dipole_eV": -2.41, "alignment": "straddling (type I), with the lower conduction edge in InSe and the higher valence edge in InSe"}, "standard_errors": {}, "definitions": {"valence_offset_eV": "The film's valence edge less the substrate's.", "conduction_offset_eV": "The film's conduction edge less the substrate's.", "work_of_separation_J_per_m2": "The energy to part the interface into two relaxed slabs, with the film still strained.", "shortest_distance_across_A": "The shortest distance between an atom of the substrate and one of the film.", "interface_dipole_eV": "How far joining raises the film's levels against the substrate's, from where a common vacuum level puts them."}, "search": ["the learned potential PET-MAD, with D3's dispersion, relaxed 32 placings of 2 pairs of endings, and has a work of separation of 0.65 J/m² for this one", "SiO₂ ends, before relaxing and in one cell of its face, in O, Si at 0.4 Å, O at 0.9 Å, O at 1.7 Å", "InSe ends, before relaxing and in one cell of its face, in Se, In at 1.3 Å"], "other_endings": ["in the same DFT with SiO₂ ending in O, Si at 1.3 Å, O at 1.7 Å, O at 2.5 Å, which ranks 0.03 J/m² behind: valence offset +3.45 eV, conduction offset −2.98 eV, dipole −2.04 eV and work of separation 0.68 J/m², with a bare ionisation energy of 11.21 eV for SiO₂ and In–O nearest across (its joined cell's furthest atom, of O, moved 2.84 Å; less sure, for states deep in a bare slab's gap, a rearranged joined cell and a rearranged bare slab)"], "bonding": "shortest distance across 2.16 Å (In–O, the film's atom first); contacts within 1.17 times their covalent radii and 0.7 Å of both atoms' shortest: In–O 1.4 per nm² at 2.16 Å, Se–Si 2.7 per nm² at 2.40–2.53 Å", "structure": {"cell_A": [[4.954, 4.954, 0.0], [-9.907, 4.954, 0.0], [0.0, 0.0, 56.0]], "symbols": "O Si O O Si O O Si O O Si O O Si O O Si O O Si O O Si O O Si O O Si O O Si O O Si O O Si O O Si O O Si O O Si O O Si O O Si O O Si O O Si O O Si O O Si O O Si O O Si O O Si O O Si O O Si O O Si O O Si O O Si O O Si O O Si O O Si O Se In In Se Se In In Se Se In In Se Se In In Se Se In In Se Se In In Se Se In In Se Se In In Se Se In In Se Se In In Se Se In In Se Se In In Se Se In In Se Se In In Se Se In In Se", "substrate_atoms": 99, "positions_from_the_learned_potential_A": [[-0.79, 6.26, 7.29], [-4.48, 5.9, 8.03], [-8.8, 4.43, 8.2], [-3.61, 6.87, 8.97], [-3.42, 8.41, 9.42], [-6.84, 3.67, 9.85], [-4.37, 8.73, 10.7], [-5.91, 3.99, 11.13], [-1.16, 5.53, 11.57], [-1.3, 8.0, 12.39], [-1.51, 6.47, 12.84], [-3.05, 6.26, 13.29], [-0.57, 6.13, 14.1], [-3.99, 5.92, 14.55], [-8.73, 4.38, 15.0], [-3.65, 6.86, 15.81], [-3.44, 8.39, 16.26], [-6.86, 3.65, 16.71], [-4.38, 8.73, 17.53], [-5.92, 3.99, 17.98], [-1.17, 5.52, 18.43], [-1.3, 8.0, 19.24], [-1.51, 6.47, 19.69], [-3.07, 6.29, 20.04], [-0.58, 6.13, 20.97], [-3.95, 5.94, 21.33], [-3.87, 9.32, 21.97], [-3.48, 6.84, 22.59], [-3.49, 8.33, 23.19], [-7.02, 3.87, 23.77], [-4.52, 8.34, 24.43], [-5.86, 4.51, 24.63], [-1.05, 6.22, 24.6], [-5.74, 6.26, 7.29], [0.48, 0.94, 8.03], [1.1, 4.43, 8.2], [1.34, 1.92, 8.97], [1.53, 3.46, 9.42], [3.06, 3.67, 9.85], [0.59, 3.77, 10.7], [-5.91, 8.94, 11.13], [-6.12, 5.53, 11.57], [-6.26, 8.0, 12.39], [-6.47, 6.47, 12.84], [-8.0, 6.26, 13.29], [-5.52, 6.13, 14.1], [-8.94, 5.92, 14.55], [1.17, 4.38, 15.0], [1.3, 1.91, 15.81], [1.51, 3.44, 16.26], [3.05, 3.65, 16.71], [0.57, 3.78, 17.53], [3.99, 3.99, 17.98], [-6.13, 5.52, 18.43], [-6.26, 8.0, 19.24], [-6.47, 6.47, 19.69], [-7.97, 6.22, 20.24], [-5.5, 6.17, 20.97], [0.92, 0.94, 21.46], [1.21, 4.42, 21.91], [1.09, 1.92, 22.72], [1.43, 3.43, 23.17], [2.96, 3.41, 23.64], [0.48, 3.91, 24.39], [-5.99, 7.77, 24.81], [-6.0, 6.1, 24.72], [-0.79, 1.31, 7.29], [0.48, 5.9, 8.03], [-3.85, 4.43, 8.2], [-3.61, 1.92, 8.97], [-3.42, 3.46, 9.42], [-1.89, 3.67, 9.85], [-4.37, 3.77, 10.7], [-0.95, 3.99, 11.13], [3.79, 5.53, 11.57], [-1.3, 3.05, 12.39], [-1.51, 1.51, 12.84], [1.91, 6.26, 13.29], [-0.57, 1.17, 14.1], [0.96, 5.92, 14.55], [-3.78, 4.38, 15.0], [-3.65, 1.91, 15.81], [-3.44, 3.44, 16.26], [-1.91, 3.65, 16.71], [-4.38, 3.78, 17.53], [-0.96, 3.99, 17.98], [3.78, 5.52, 18.43], [-1.3, 3.05, 19.24], [-1.51, 1.51, 19.69], [1.9, 6.26, 20.13], [-0.59, 1.13, 20.94], [0.97, 5.94, 21.42], [-3.71, 4.39, 21.7], [-3.61, 1.97, 22.65], [-3.41, 3.52, 23.02], [-1.92, 3.76, 23.58], [-4.4, 4.03, 24.2], [-0.94, 4.7, 24.47], [-6.49, 8.28, 26.23], [2.22, 5.38, 48.71], [-3.42, 2.71, 47.5], [-3.42, 2.72, 44.7], [2.22, 5.39, 43.49], [-3.43, 2.71, 40.38], [2.2, 5.38, 39.17], [2.21, 5.37, 36.37], [-3.43, 2.71, 35.15], [2.22, 5.39, 32.05], [-3.43, 2.74, 30.88], [-3.54, 2.76, 28.08], [1.96, 5.57, 26.86], [-5.7, 3.4, 48.71], [-6.39, 5.69, 47.5], [-6.39, 5.69, 44.7], [-5.71, 3.4, 43.49], [-6.4, 5.68, 40.38], [-5.72, 3.39, 39.17], [-5.72, 3.39, 36.37], [-6.4, 5.68, 35.15], [-5.7, 3.4, 32.05], [-6.41, 5.7, 30.9], [-6.55, 5.75, 28.16], [-5.85, 3.58, 26.83], [-1.74, 4.39, 48.71], [-2.42, 6.68, 47.5], [-2.43, 6.69, 44.7], [-1.75, 4.4, 43.49], [-2.44, 6.67, 40.38], [-1.76, 4.38, 39.17], [-1.75, 4.38, 36.37], [-2.44, 6.67, 35.15], [-1.74, 4.39, 32.05], [-2.38, 6.68, 30.91], [-2.06, 6.41, 28.14], [-1.63, 4.17, 26.84], [1.23, 1.42, 48.71], [0.55, 3.71, 47.5], [0.54, 3.71, 44.7], [1.23, 1.42, 43.49], [0.53, 3.7, 40.38], [1.21, 1.41, 39.17], [1.22, 1.41, 36.37], [0.54, 3.7, 35.15], [1.23, 1.42, 32.05], [0.57, 3.7, 30.83], [0.69, 3.59, 28.02], [1.16, 1.31, 26.78], [-4.71, 7.36, 48.71], [4.51, 4.7, 47.5], [4.51, 4.7, 44.7], [-4.72, 7.37, 43.49], [4.49, 4.69, 40.38], [-4.73, 7.36, 39.17], [-4.73, 7.36, 36.37], [4.5, 4.69, 35.15], [-4.71, 7.37, 32.05], [4.49, 4.71, 30.67], [4.34, 4.54, 27.76], [-4.38, 7.05, 27.44]], "relaxed_positions_A": [[-0.79, 6.26, 7.29], [-4.48, 5.9, 8.03], [-8.8, 4.43, 8.2], [-3.61, 6.87, 8.97], [-3.42, 8.41, 9.42], [-6.84, 3.67, 9.85], [-4.37, 8.73, 10.7], [-5.91, 3.99, 11.13], [-1.16, 5.53, 11.57], [-1.3, 8.0, 12.39], [-1.51, 6.47, 12.84], [-3.05, 6.26, 13.29], [-0.57, 6.13, 14.1], [-3.99, 5.92, 14.55], [-8.73, 4.38, 15.0], [-3.65, 6.86, 15.81], [-3.44, 8.39, 16.26], [-6.86, 3.65, 16.71], [-4.38, 8.73, 17.53], [-5.92, 3.99, 17.98], [-1.17, 5.52, 18.43], [-1.3, 8.0, 19.24], [-1.51, 6.47, 19.69], [-3.07, 6.29, 20.03], [-0.58, 6.12, 20.97], [-3.95, 5.94, 21.33], [-3.86, 9.32, 21.96], [-3.48, 6.83, 22.59], [-3.49, 8.33, 23.18], [-7.02, 3.87, 23.76], [-4.53, 8.36, 24.41], [-5.86, 4.51, 24.63], [-1.05, 6.21, 24.57], [-5.74, 6.26, 7.29], [0.48, 0.94, 8.03], [1.1, 4.43, 8.2], [1.34, 1.92, 8.97], [1.53, 3.46, 9.42], [3.06, 3.67, 9.85], [0.59, 3.77, 10.7], [-5.91, 8.94, 11.13], [-6.12, 5.53, 11.57], [-6.26, 8.0, 12.39], [-6.47, 6.47, 12.84], [-8.0, 6.26, 13.29], [-5.52, 6.13, 14.1], [-8.94, 5.92, 14.55], [1.17, 4.38, 15.0], [1.3, 1.91, 15.81], [1.51, 3.44, 16.26], [3.05, 3.65, 16.71], [0.57, 3.78, 17.53], [3.99, 3.99, 17.98], [-6.13, 5.52, 18.43], [-6.26, 8.0, 19.24], [-6.47, 6.47, 19.69], [-7.98, 6.22, 20.23], [-5.5, 6.16, 20.96], [0.92, 0.93, 21.45], [1.2, 4.42, 21.91], [1.1, 1.91, 22.72], [1.43, 3.42, 23.16], [2.96, 3.41, 23.63], [0.47, 3.9, 24.39], [-5.99, 7.77, 24.8], [-6.0, 6.11, 24.7], [-0.79, 1.31, 7.29], [0.48, 5.9, 8.03], [-3.85, 4.43, 8.2], [-3.61, 1.92, 8.97], [-3.42, 3.46, 9.42], [-1.89, 3.67, 9.85], [-4.37, 3.77, 10.7], [-0.95, 3.99, 11.13], [3.79, 5.53, 11.57], [-1.3, 3.05, 12.39], [-1.51, 1.51, 12.84], [1.91, 6.26, 13.29], [-0.57, 1.17, 14.1], [0.96, 5.92, 14.55], [-3.78, 4.38, 15.0], [-3.65, 1.91, 15.81], [-3.44, 3.44, 16.26], [-1.91, 3.65, 16.71], [-4.38, 3.78, 17.53], [-0.96, 3.99, 17.98], [3.78, 5.52, 18.43], [-1.3, 3.05, 19.24], [-1.51, 1.51, 19.69], [1.9, 6.26, 20.13], [-0.59, 1.12, 20.94], [0.97, 5.94, 21.41], [-3.71, 4.38, 21.69], [-3.61, 1.97, 22.64], [-3.42, 3.52, 23.02], [-1.92, 3.75, 23.57], [-4.4, 4.04, 24.19], [-0.95, 4.69, 24.46], [-6.48, 8.26, 26.23], [2.24, 5.38, 48.7], [-3.4, 2.72, 47.49], [-3.4, 2.72, 44.69], [2.24, 5.39, 43.48], [-3.41, 2.71, 40.37], [2.22, 5.38, 39.16], [2.23, 5.37, 36.36], [-3.41, 2.71, 35.14], [2.24, 5.39, 32.04], [-3.41, 2.74, 30.88], [-3.53, 2.74, 28.08], [1.98, 5.59, 26.79], [-5.69, 3.4, 48.7], [-6.37, 5.69, 47.49], [-6.37, 5.7, 44.69], [-5.69, 3.41, 43.48], [-6.38, 5.68, 40.37], [-5.7, 3.39, 39.16], [-5.7, 3.39, 36.36], [-6.38, 5.68, 35.14], [-5.69, 3.4, 32.04], [-6.4, 5.7, 30.88], [-6.5, 5.8, 28.14], [-5.84, 3.59, 26.84], [-1.72, 4.39, 48.7], [-2.41, 6.68, 47.49], [-2.41, 6.69, 44.69], [-1.73, 4.4, 43.48], [-2.42, 6.67, 40.37], [-1.74, 4.38, 39.16], [-1.74, 4.38, 36.36], [-2.42, 6.67, 35.14], [-1.72, 4.4, 32.04], [-2.37, 6.68, 30.91], [-2.02, 6.42, 28.17], [-1.62, 4.17, 26.85], [1.25, 1.42, 48.7], [0.57, 3.71, 47.49], [0.56, 3.71, 44.69], [1.24, 1.42, 43.48], [0.55, 3.7, 40.37], [1.23, 1.41, 39.16], [1.24, 1.41, 36.36], [0.55, 3.7, 35.14], [1.25, 1.42, 32.04], [0.59, 3.7, 30.81], [0.72, 3.61, 27.99], [1.18, 1.31, 26.77], [-4.7, 7.36, 48.7], [4.53, 4.7, 47.49], [4.52, 4.7, 44.69], [-4.7, 7.37, 43.48], [4.51, 4.69, 40.37], [-4.71, 7.36, 39.16], [-4.71, 7.36, 36.36], [4.52, 4.69, 35.14], [-4.7, 7.37, 32.04], [4.5, 4.7, 30.65], [4.37, 4.53, 27.74], [-4.32, 7.04, 27.37]], "largest_force_eV_per_A": 0.035}, "notes_on_the_results": {"warnings": ["Alone, the slab of SiO₂ has states deep in its gap, as a face that isn't fully reconstructed does. Its bare levels, the dipole and the work may therefore be far from a real surface's, and so may the line-up where the crystals hardly bond.", "The joined cell has rearranged, moving an atom of O in SiO₂ by 2.4 Å, and another search could end elsewhere.", "Alone, the slab of SiO₂ has rearranged, moving an atom of O by 2.6 Å, much as in the joined cell. Its bare levels are that slab's, and the work is measured against it."]}, "run_times": ["structure search with the learned potential PET-MAD and D3 (159 atoms): 588 s on 16 vCPUs (AMD EPYC).", "r²SCAN+rVV10 potentials and edges of a bulk crystal in our DFT code, 2 runs (8 to 12 atoms): 4 to 8 s each on 16 vCPUs (AMD EPYC, Intel Xeon).", "HSE06 band edges of a bulk crystal in our DFT code, 2 runs (8 to 12 atoms): 8 to 14 s each on 16 vCPUs (AMD EPYC, Intel Xeon).", "r²SCAN+rVV10 relaxation of a slab in our DFT code, 5 runs (60 to 159 atoms): 74 to 613 s each on 16 vCPUs (AMD EPYC, Intel Xeon).", "r²SCAN+rVV10 single point of a slab in our DFT code, 5 runs (60 to 159 atoms): 41 to 257 s each on 16 vCPUs (AMD EPYC)."]}